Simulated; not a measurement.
{"material": "Cmcm InBr(010) on Pa-3 MgSe₂(100)", "family": "junctions of semiconductors and insulators", "design": {"substrate": "MgSe2", "film": "InBr", "fit": 1}, "method": "One abrupt interface between two stoichiometric slabs in vacuum, at 0 K, with the film strained to the substrate. Indices are on the axes of each space group's standard setting. Each crystal was relaxed beforehand in r²SCAN+rVV10 in VASP. The learned potential PET-MAD ranked its faces and endings, and with D3 chose the arrangement, and but for magnetic metals and some other magnets set the film's thinning and inner displacements and each slab's far face, which DFT holds as they are. r²SCAN+rVV10 in our DFT code (PAW, 480 eV, dipole correction) relaxed up to 6 Å on each side of the interface, and the same atoms of each slab alone, for up to three pairs of endings. The values are those of the pair with the highest work of separation less the cost of its two cuts, which is the potential's less what the bare slabs gain in DFT. Band edges are those of the unstrained bulk crystals in HSE06, plus any spin–orbit shift from r²SCAN in VASP, lined up by the atoms' potentials in each slab's middle, and followed to the interface along any field there.", "check_against_measurements": {"summary": "The valence offsets were compared with published measurements on 103 pairs, whatever face was measured, and the conduction offsets on 40, many of them derived from measured gaps. They were 0.91 and 0.93 eV off (root mean square). Half of the valence offsets were within 0.38 eV, but 19 missed by over 1 eV, and the worst by 3.9 eV. Sorted afterwards, those with a face that is said to be made neutral by a partly filled plane, or with a warning of a field, did no better than predicting no change, and those with a gap of over 6 eV were about 1.2 eV off. The work and the dipole are unchecked. About a fifth of the library was added after this comparison: most of its magnets, ordered alloys and semimetals, every crystal of over 24 atoms, and those with Pr, Nd or a noble gas.", "properties": {"valence offset": {"bar": "missed, with a mean error in a change of 0.92 eV, against a bar of 0.35 and 1.76 for predicting no change", "least_change_taken_as_resolved": "0.95 eV"}, "conduction offset": {"bar": "missed, with a mean error in a change of 0.70 eV, against a bar of 0.35 and 1.42 for predicting no change", "least_change_taken_as_resolved": "0.95 eV"}}}, "known_limit": "Our DFT code often warns that a k-mesh, which is shifted off Γ, lacks the crystal's symmetry. For 107 bulk crystals with that warning, the HSE06 gaps were within 0.1 eV of VASP's. Its effect on the slabs is untested.", "warnings": ["Nothing tests how far the two crystals would react in time, or whether this interface could be grown. Other faces, endings or oxygen contents can give very different values."], "substrate": {"formula": "MgSe2", "space_group": "Pa-3", "lattice_lengths_A": [6.441, 6.441, 6.441], "face": "(100)", "cells_in_the_ending": 1, "outer_planes_before_relaxing": "Se₂, Mg₂ at 0.7 Å, Se₂ at 1.4 Å", "on_the_relaxed_bare_face": "each element's outermost atom lies at a depth of 0.0 Å for Se and 0.9 Å for Mg", "hse06_gap_eV": 2.67, "r2scan_rvv10_gap_without_spin_orbit_coupling_eV": 2.09, "spin_orbit_coupling_included": true, "bare_ionisation_energy_eV": 5.95, "bare_electron_affinity_eV": 3.29}, "film": {"formula": "InBr", "space_group": "Cmcm", "lattice_lengths_A": [4.499, 12.216, 4.54], "face": "(010)", "cells_in_the_ending": 1, "outer_planes_before_relaxing": "In, Br at 0.6 Å, Br at 3.0 Å", "on_the_relaxed_bare_face": "each element's outermost atom lies at a depth of 0.0 Å for In and 0.6 Å for Br", "note": "The lattice lengths are the unstrained crystal's, and the bare levels the strained film's.", "hse06_gap_eV": 1.31, "r2scan_rvv10_gap_without_spin_orbit_coupling_eV": 1.1, "spin_orbit_coupling_included": true, "bare_ionisation_energy_eV": 4.48, "bare_electron_affinity_eV": 3.18}, "fit": "2 cells of InBr(010) on 1 of MgSe₂(100), with [101] along [010], in 41.5 Å² and 68 atoms; the film is strained by +1.2% and +0.3% in the plane and −0.5% along its normal", "values": {"valence_offset_eV": 1.16, "conduction_offset_eV": -0.2, "work_of_separation_J_per_m2": 0.35, "shortest_distance_across_A": 3.04, "interface_dipole_eV": -0.32, "alignment": "straddling (type I), with the lower conduction edge in InBr and the higher valence edge in InBr"}, "standard_errors": {}, "definitions": {"valence_offset_eV": "The film's valence edge less the substrate's.", "conduction_offset_eV": "The film's conduction edge less the substrate's.", "work_of_separation_J_per_m2": "The energy to part the interface into two relaxed slabs, with the film still strained.", "shortest_distance_across_A": "The shortest distance between an atom of the substrate and one of the film.", "interface_dipole_eV": "How far joining raises the film's levels against the substrate's, from where a common vacuum level puts them."}, "search": ["the learned potential PET-MAD, with D3's dispersion, relaxed 32 placings, and has a work of separation of 0.33 J/m² for this one", "MgSe₂ ends, before relaxing and in one cell of its face, in Se₂, Mg₂ at 0.7 Å, Se₂ at 1.4 Å", "InBr ends, before relaxing and in one cell of its face, in In, Br at 0.6 Å, Br at 3.0 Å"], "other_endings": [], "bonding": "shortest distance across 3.04 Å (In–Se, the film's atom first); contacts within 1.17 times their covalent radii and 0.7 Å of both atoms' shortest: In–Se 2.4 per nm² at 3.04 Å", "structure": {"cell_A": [[6.441, 0.0, 0.0], [0.0, 6.441, 0.0], [0.0, 0.0, 56.0]], "symbols": "Se Se Mg Mg Se Se Se Se Mg Mg Se Se Se Se Mg Mg Se Se Se Se Mg Mg Se Se Se Se Mg Mg Se Se Se Se Mg Mg Se Se In Br Br In In Br Br In In Br Br In In Br Br In In Br Br In In Br Br In In Br Br In In Br Br In", "substrate_atoms": 36, "positions_from_the_learned_potential_A": [[3.93, 4.03, 6.98], [5.73, 0.81, 6.99], [6.32, 3.25, 7.91], [3.34, 0.03, 7.91], [2.53, 2.61, 8.3], [0.69, 5.83, 8.31], [3.93, 5.73, 10.34], [5.73, 2.51, 10.34], [0.03, 6.42, 10.93], [3.18, 3.2, 10.93], [2.53, 0.69, 11.66], [0.69, 3.91, 11.66], [3.91, 3.91, 13.51], [5.76, 0.69, 13.51], [0.0, 3.22, 14.19], [3.22, 0.0, 14.19], [2.53, 2.53, 14.88], [0.69, 5.76, 14.88], [3.91, 5.76, 16.73], [5.76, 2.53, 16.73], [0.0, 0.0, 17.41], [3.22, 3.22, 17.41], [2.53, 0.69, 18.1], [0.69, 3.91, 18.1], [3.91, 3.92, 19.93], [5.75, 0.7, 19.93], [6.41, 3.22, 20.63], [3.25, 6.44, 20.64], [2.51, 2.53, 21.26], [0.71, 5.75, 21.25], [3.91, 5.83, 23.26], [5.74, 2.61, 23.28], [0.11, 0.06, 23.66], [3.11, 3.25, 23.68], [2.52, 0.79, 24.7], [0.69, 4.05, 24.59], [3.05, 0.57, 49.02], [3.06, 3.8, 48.46], [6.28, 3.81, 46.03], [3.05, 3.8, 45.48], [4.67, 2.19, 42.91], [4.67, 5.41, 42.34], [4.67, 2.19, 39.94], [4.67, 5.41, 39.37], [3.06, 0.58, 36.83], [3.06, 3.8, 36.26], [6.28, 3.8, 33.86], [3.06, 3.8, 33.29], [4.66, 2.22, 30.65], [4.69, 5.59, 30.18], [4.65, 2.42, 27.7], [4.65, 5.57, 27.12], [6.27, 3.79, 49.02], [6.28, 0.58, 48.46], [3.06, 0.59, 46.03], [6.27, 0.58, 45.48], [1.45, 5.42, 42.91], [1.45, 2.19, 42.34], [1.45, 5.41, 39.94], [1.45, 2.19, 39.37], [6.28, 3.81, 36.83], [6.28, 0.58, 36.26], [3.06, 0.58, 33.86], [6.28, 0.58, 33.29], [1.48, 5.41, 30.72], [1.45, 2.04, 30.24], [1.54, 5.15, 27.84], [1.32, 2.16, 27.22]], "relaxed_positions_A": [[3.93, 4.03, 6.98], [5.73, 0.81, 6.99], [6.32, 3.25, 7.91], [3.34, 0.03, 7.91], [2.53, 2.61, 8.3], [0.69, 5.83, 8.31], [3.93, 5.73, 10.34], [5.73, 2.51, 10.34], [0.03, 6.42, 10.93], [3.18, 3.2, 10.93], [2.53, 0.69, 11.66], [0.69, 3.91, 11.66], [3.91, 3.91, 13.51], [5.76, 0.69, 13.51], [0.0, 3.22, 14.19], [3.22, 0.0, 14.19], [2.53, 2.53, 14.88], [0.69, 5.76, 14.88], [3.91, 5.76, 16.73], [5.76, 2.53, 16.73], [0.0, 0.0, 17.41], [3.22, 3.22, 17.41], [2.53, 0.69, 18.1], [0.69, 3.91, 18.1], [3.9, 3.92, 19.94], [5.75, 0.7, 19.94], [6.41, 3.23, 20.66], [3.25, 6.44, 20.68], [2.51, 2.53, 21.28], [0.7, 5.77, 21.28], [3.9, 5.83, 23.27], [5.74, 2.62, 23.29], [0.09, 0.08, 23.72], [3.1, 3.26, 23.72], [2.51, 0.8, 24.74], [0.66, 4.07, 24.6], [3.08, 0.58, 48.96], [3.08, 3.8, 48.4], [6.31, 3.81, 45.97], [3.08, 3.81, 45.42], [4.7, 2.2, 42.85], [4.7, 5.41, 42.28], [4.7, 2.2, 39.88], [4.7, 5.42, 39.31], [3.09, 0.59, 36.77], [3.09, 3.8, 36.2], [6.31, 3.81, 33.8], [3.08, 3.81, 33.23], [4.69, 2.23, 30.66], [4.72, 5.58, 30.11], [4.69, 2.44, 27.66], [4.64, 5.58, 27.1], [6.3, 3.8, 48.96], [6.3, 0.58, 48.4], [3.09, 0.59, 45.97], [6.3, 0.59, 45.42], [1.48, 5.42, 42.85], [1.48, 2.19, 42.28], [1.48, 5.42, 39.88], [1.47, 2.19, 39.31], [6.31, 3.81, 36.77], [6.31, 0.58, 36.2], [3.09, 0.58, 33.8], [6.31, 0.58, 33.23], [1.47, 5.37, 30.73], [1.49, 2.01, 30.12], [1.58, 5.1, 27.82], [1.26, 2.17, 27.16]], "largest_force_eV_per_A": 0.044}, "run_times": ["structure search with the learned potential PET-MAD and D3 (68 atoms): 115 s on 16 vCPUs (AMD EPYC).", "r²SCAN+rVV10 potentials and edges of a bulk crystal in our DFT code, 2 runs (4 to 12 atoms): 7 to 12 s each on 16 vCPUs (AMD EPYC, Intel Xeon).", "HSE06 band edges of a bulk crystal in our DFT code, 2 runs (4 to 12 atoms): 8 to 14 s each on 16 vCPUs (AMD EPYC).", "r²SCAN+rVV10 relaxation of a slab in our DFT code, 3 runs (32 to 68 atoms): 22 to 267 s each on 16 vCPUs (AMD EPYC, Intel Xeon).", "r²SCAN+rVV10 single point of a slab in our DFT code, 3 runs (32 to 68 atoms): 19 to 68 s each on 16 vCPUs (AMD EPYC)."]}